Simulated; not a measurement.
{"property": "segregation of a dopant, solute or vacancy to a planar fault", "host": "Al", "host_structure": "fcc", "fault": "top of the slip by 1/6[1 1 -2] on (1 1 1)", "guest": "Cu on a site of Al", "series": ["Guests on sites of Al at the top of the slip by 1/6[1 1 -2] on (1 1 1) in fcc Al"], "definition": "A segregation energy is that of the cell with the guest at a site, less that with it at the reference, 10.4 Å from the fault's middle. A negative one means that the fault binds the guest. The crystal has slipped by 0.62 of the vector, where its energy is highest, so a negative one lowers the barrier to slip.", "method": "r²SCAN, with plane waves and PAW, in a fixed periodic cell of 120 sites, in which the faults lie 23 Å apart and the guest 9.8 Å from its images. The learned potential PET-MAD, which knows no charge, relaxed 15 starts, with the guest or its neighbours pushed off each site. r²SCAN relaxed every atom, from each ideal site, keeping each start's symmetry, with each atomic plane's centre held sideways. The plane waves faded out smoothly about a cutoff of 450 eV, with Gaussian smearing of 0.2 eV, and energies are taken to zero width. It was relaxed on 4×4×2 k-points, and its energy is on 10×10×3. The DFT code's search for lower electronic states ran on each final structure, on the coarser mesh, and included magnetic ones. PBEsol and RPBE repeated the main sites as single points on r²SCAN's structures, at 360 and 360 eV. The structures were scaled by 1.005 for PBEsol and 1.018 for RPBE, which brings the pure host to that functional's own volume. There is no spin–orbit coupling, and no vibration or temperature. Neighbours are listed out to 3.45 Å, or to 1.22 times the nearest one's distance if that is more.", "known_errors": "These segregation energies haven't been checked against measurements. Wider or longer cells, or denser k-meshes, moved the energies of ten substitutional solutes in nonmagnetic elemental metals by 0.005 eV (5%) on average, and at most by 0.02. Larger cells weren't tried in compounds. A search with three times the starts and no symmetry changed one of 13 cases drawn at random, none of them an interstitial, by over 0.01 eV. That was Ni in TiN, by 0.06, which can leave its site in several directions. A metal's expansion is an estimate, corrected by the finer mesh's stress and a guessed stiffness, and can differ by 0.05 Å from its relaxed structure's.", "segregation_energy_on_the_site_nearest_the_fault's_middle_eV": {"r2SCAN": -0.007, "PBEsol": 0.009, "RPBE": 0.015}, "agreement": "A method is within 0.01 of zero, so the sign is unsure. They span 0.022, or 213% of their mean size.", "lowest_site_near_the_fault": {"height_ang": -5.82, "segregation_energy_eV": {"r2SCAN": -0.015, "PBEsol": -0.018, "RPBE": -0.018}}, "sites": [{"height_ang": -1.19, "segregation_energy_eV": {"r2SCAN": -0.007, "PBEsol": 0.009, "RPBE": 0.015}, "r2SCAN": {"without_the_guest": {"neighbours_ang": "2 Al at 2.783, 6 Al at 2.825, 3 Al at 2.832, 1 Al at 3.283"}, "neighbours_ang": "2 Al at 2.688, 1 Al at 2.706, 2 Al at 2.735, 2 Al at 2.772, 2 Al at 2.782, 2 Al at 2.817, 1 Al at 3.440", "move_off_the_site_ang": 0.14, "segregation_on_the_coarser_mesh_eV": -0.027}}, {"height_ang": -3.51, "segregation_energy_eV": {"r2SCAN": 0.034, "PBEsol": 0.035, "RPBE": 0.032}, "r2SCAN": {"without_the_guest": {"neighbours_ang": "9 Al at 2.824, 3 Al at 2.832"}, "neighbours_ang": "3 Al at 2.751, 2 Al at 2.777, 2 Al at 2.782, 2 Al at 2.790, 3 Al at 2.816", "move_off_the_site_ang": 0.04, "segregation_on_the_coarser_mesh_eV": 0.017}}, {"height_ang": -5.82, "segregation_energy_eV": {"r2SCAN": -0.015, "PBEsol": -0.018, "RPBE": -0.018}, "r2SCAN": {"without_the_guest": {"neighbours_ang": "12 Al at 2.825"}, "neighbours_ang": "9 Al at 2.781, 3 Al at 2.785", "move_off_the_site_ang": 0.01, "segregation_on_the_coarser_mesh_eV": -0.036}}, {"height_ang": -8.12, "segregation_energy_eV": {"r2SCAN": -0.003}, "r2SCAN": {"without_the_guest": {"neighbours_ang": "12 Al at 2.826"}, "neighbours_ang": "12 Al at 2.782", "move_off_the_site_ang": 0.0, "segregation_on_the_coarser_mesh_eV": -0.006}}, {"height_ang": -10.43, "role": "the reference", "stands_at_eV": 0.0, "r2SCAN": {"without_the_guest": {"neighbours_ang": "12 Al at 2.826"}, "neighbours_ang": "3 Al at 2.778, 9 Al at 2.784", "move_off_the_site_ang": 0.0}}], "change_in_the_fault's_energy_for_each_percent_of_those_sites_mJ_per_m2": {"about": "It's an estimate for dilute guests spread at random, with no segregation. One part sums the energies on the 6 atomic planes of Al nearest the fault, and is uncertain by about 0.7, from the reference alone. The other is from the fault's own stress, as each per cent changes the lattice by −0.109%, taken as alike along all axes.", "r2SCAN": 0.6, "its_parts": {"from_the_sites": 0.6, "from_the_lattice": 0.1}}, "relaxation_volume_at_the_reference_from_the_cell's_pressure_r2SCAN_ang3": -5.3, "clean_fault_r2SCAN": {"energy_mJ_per_m2": 218, "expansion_along_the_normal_ang": 0.09, "volume_for_each_site_ang3": 16.02}, "perfect_crystal_r2SCAN": {"space_group": "Fm-3m (225)", "unstrained_cell_to_which_the_indices_refer": {"a_ang": 3.995, "b_ang": 3.995, "c_ang": 3.995, "alpha": 90.0, "beta": 90.0, "gamma": 90.0}, "bulk_modulus_at_fixed_shape_and_sites_GPa": 92}, "structures_r2SCAN": {"about": "The atoms are those nearest the guest, in Å from it, with z along the fault's normal.", "cell_ang": [[8.475, -4.893, 0.0], [0.0, 9.786, 0.0], [-0.537, 1.321, 23.177]], "at_a_height_of_-1.19_ang": ["Cu 0.000 0.000 0.000", "Al -0.025 1.600 -2.160", "Al 1.372 -0.821 -2.160", "Al -1.422 -0.820 -2.151", "Al 1.346 2.376 0.153", "Al 2.731 -0.021 0.153", "Al -0.548 1.266 2.404", "Al 0.822 -1.107 2.404", "Al -1.395 -2.401 0.155", "Al -2.777 -0.007 0.156", "Al 1.374 -2.457 0.102", "Al -1.441 2.420 0.102", "Al -2.002 -1.156 2.548", "Al 2.283 1.318 2.540", "Al 2.808 1.622 -2.165", "Al -0.031 -3.289 -2.182", "Al -2.864 1.619 -2.182", "Al -0.564 -3.583 2.514", "Al -3.386 1.304 2.514", "Al 3.674 -1.134 2.511", "Al 0.855 3.750 2.511", "Al 1.387 0.802 -4.471", "Al -1.437 0.800 -4.473", "Al -0.027 -1.644 -4.472", "Al 4.196 -0.822 -2.161", "Al 2.794 -3.278 -2.175", "Al -1.442 4.059 -2.176", "Al -2.842 -3.265 -2.155", "Al -0.557 -0.321 4.797", "Al 4.208 2.430 0.160"], "at_the_reference": ["Cu 0.000 0.000 0.000", "Al 1.391 0.803 2.266", "Al -0.001 -1.607 2.266", "Al -1.392 0.803 2.266", "Al 1.390 -0.803 -2.273", "Al 1.391 2.411 -0.002", "Al 2.783 0.000 -0.002", "Al -1.392 -0.803 -2.272", "Al -0.001 1.606 -2.273", "Al -1.392 -2.411 -0.002", "Al 1.391 -2.411 -0.002", "Al -1.393 2.411 -0.002", "Al -2.785 0.000 -0.002", "Al 2.831 -1.635 2.302", "Al -0.001 3.270 2.301", "Al -2.833 -1.635 2.302", "Al 2.831 1.635 -2.309", "Al -0.001 -3.270 -2.308", "Al -2.832 1.635 -2.309", "Al -0.001 1.628 4.596", "Al -1.411 -0.815 4.596", "Al 1.409 -0.815 4.596", "Al 2.816 3.256 2.294", "Al 1.411 -4.067 2.295", "Al 1.409 0.814 -4.599", "Al -0.001 -1.628 -4.599", "Al -4.229 0.811 2.294", "Al -2.818 3.256 2.294", "Al -1.410 0.814 -4.599", "Al 4.227 -0.811 -2.302"]}, "run_times": ["r²SCAN relaxation of the perfect crystal, in the DFT code (1 atoms): 9 s on 8 vCPUs (AMD EPYC).", "r²SCAN single points of the perfect crystal, in the DFT code (10 atoms): 59 s on 8 vCPUs (AMD EPYC).", "r²SCAN relaxations and single points along a slip, in the DFT code, 2 runs (10 atoms): 62 to 598 s each on 16 vCPUs (AMD EPYC).", "a search of a guest's sites and forms on the learned potential PET-MAD (120 atoms): 65 s on 16 vCPUs (AMD EPYC).", "r²SCAN runs of the wide cell without a guest, in the DFT code, 2 runs (120 atoms): 200 to 218 s each on 16 vCPUs (AMD EPYC, Intel Xeon 6975P-C).", "r²SCAN relaxation and single point of a guest at one site, in the DFT code, 5 runs (120 atoms): 38 to 40 s each on one H100.", "PBEsol search for the perfect crystal's volume, in the DFT code (1 atoms): 4 s on 8 vCPUs (AMD EPYC).", "PBEsol single points on r²SCAN's structures, in the DFT code, 4 runs (120 atoms): 382 to 740 s each on 16 vCPUs (AMD EPYC, AMD EPYC 9755, Intel Xeon).", "RPBE search for the perfect crystal's volume, in the DFT code (1 atoms): 5 s on 8 vCPUs (AMD EPYC).", "RPBE single points on r²SCAN's structures, in the DFT code, 4 runs (120 atoms): 327 to 760 s each on 16 vCPUs (AMD EPYC, AMD EPYC 9755, Intel Xeon 6975P-C)."]}